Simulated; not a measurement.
{"property": "nucleation of a metal on a surface: a small cluster, flat against heaped", "metal": "Pt", "atoms": 3, "substrate": "bare TaC(100)", "series": ["Pt clusters on bare TaC(100), by the number of atoms", "Clusters of 3 atoms on bare TaC(100), by the metal", "Clusters of 3 Pt atoms, by the substrate"], "slab": "The slab was cut from the bulk crystal, with 4 atomic layers. The lowest 2 are held at the bulk's places. Its cell has 104 atoms. ", "method": "Plane-wave PAW DFT, with a dipole correction, a 3×3 k-mesh and 0.15 eV of Gaussian smearing, from which the energies are extrapolated to none. r²SCAN+rVV10 (cutoff 570 eV) chose the structures. RPBE (420 eV) and PBEsol (420 eV) relaxed those again wherever they give a value, with no wider search. All are on r²SCAN+rVV10's lattice. In the DFT code each final energy had a search for lower electronic states with collinear spins, which doesn't try every magnetic order. There is no spin–orbit, zero-point or thermal term, and no vibrations were calculated. The free atom is in each method's lowest state, which needn't be the real atom's.", "search": "The learned potentials PET-MAD-S v1.6.0 and PET-OMat-S v1.0.0 (with D3) and a third one relaxed 390 random, grown and altered starts, and any that split or came within 4.3 Å of its periodic image was dropped. r²SCAN+rVV10 at 450 eV on a 2×2 k-mesh shifted off Γ began to relax 16 of their low structures, and went on with 3, of which 2 had the full settings. A potential also chose some of the relaxations' steps, but every structure here ends on DFT's own forces (at most 0.06 eV/Å, or 0.08 in the other relaxed methods).", "definitions": "A cluster is heaped if an atom sits on top of others, or stands over 1.2 Å above one and clearly further from the slab, so an upright one counts. Any other is called flat, and can be tilted, puckered or even three-dimensional. Either may be a saddle. One under which a bond of the slab has parted counts apart, as reacted. Reactions, alloying and defects weren't searched for. But for their difference, the energies are of the lower of flat and heaped, and a positive binding is a gain.", "known_errors": "This method missed our own marks against measurements. In r²SCAN+rVV10, dimers' binding on metals had a median error of 47% (0.09 eV; always guessing the measured median gives 34%), too strong in 6 of 14, with the right sign in 10 of 11 changes over 0.1 eV. Lone atoms' binding, nearly all on metals, had a median error of 26% (0.53 eV; always guessing the measured median gives 15%), too strong in 21 of 26, with the right sign in 48 of 62 changes over 0.1 eV. Whether the flat cluster of six is the lower gave the observed wetting in 50 of 59 pairs, and wrongly said 'wets' in 9 and 'does not wet' in 0, while guessing that metals alone are wetted gets 50. No nitride, silica or passivated face was among these. A search of twice the effort from another seed, on 25 random pairs of this sort, ended over 0.1 eV lower for 8 of 129 structures and as much higher for 1 (by at most 1.2 eV, or 11% of that one's binding against free atoms). It found 6 forms that the first hadn't, and missed 3. With a denser mesh (and a metal one layer thicker) or a wider sheet, the binding per atom of 12 clusters of four against free atoms moved by at most 0.09 eV (2%). Heaped less flat moved by at most 0.11 eV (10% of its mean size), but for one case whose new search missed the lowest heap, by 2.0 eV.", "doubts": ["Some of these results are doubtful; see the notes after them."], "energies_eV": {"heaped less flat, for the whole cluster (positive if flat is lower)": {"r²SCAN+rVV10": 0.52, "RPBE": 0.11, "PBEsol": 0.63}, "binding per atom, against lone adatoms": {"r²SCAN+rVV10": 0.47, "RPBE": 0.34, "PBEsol": 0.5}, "binding of the last atom, against a lone adatom": {"r²SCAN+rVV10": 0.7, "RPBE": 0.52, "PBEsol": 0.74}, "energy per atom over the bulk metal": {"r²SCAN+rVV10": 0.57, "RPBE": 0.34, "PBEsol": 0.52}, "binding per atom, against free atoms": {"r²SCAN+rVV10": 5.54, "RPBE": 4.49, "PBEsol": 5.9}}, "agreement_on_the_sign": {"heaped less flat, for the whole cluster (positive if flat is lower)": "all 3 methods agree", "binding per atom, against lone adatoms": "all 3 methods agree"}, "structures_in_r²SCAN+rVV10": {"surface_cell_ang": [[11.35, 0.0], [0.0, 11.35]], "flat": {"shape": "a line", "raised_atoms": 0, "distances_between_neighbours_ang": [2.64, 2.64], "each_atom's_nearest_in_the_slab_ang": ["C 1.99", "C 1.98", "C 1.99"], "heights_over_the_clean_slab's_highest_atom_but_H_ang": [1.78, 1.83, 1.78], "largest_move_of_a_slab_atom_but_H_ang": 0.15, "bader_charge_e": -1.42, "atoms'_Hirshfeld_moments_muB": [0.0, 0.0, 0.0], "moment_of_the_cell_muB": 0.0, "work_function_eV": 4.23, "binding_within_the_cluster_lifted_off_and_frozen_eV": 5.35, "binding_of_that_frozen_cluster_to_the_slab_eV": 11.26, "distance_to_its_periodic_image_ang": 7.6, "atoms_from_its_middle_ang": ["Pt 1.47 2.19 -0.02", "Pt 0.00 0.00 0.04", "Pt -1.47 -2.19 -0.02"], "nearest_slab_atoms_ang": ["C 0.00 0.00 -1.94", "C 1.79 2.68 -1.92", "C -1.79 -2.68 -1.92", "Ta 2.26 0.39 -1.89", "Ta -2.26 -0.39 -1.89", "Ta 0.50 -2.24 -1.89", "Ta -0.51 2.24 -1.89", "Ta 3.96 3.09 -1.96", "Ta -3.96 -3.09 -1.96", "Ta 1.32 4.85 -1.96", "Ta -1.33 -4.85 -1.96"]}, "heaped": {"shape": "planar", "raised_atoms": 1, "distances_between_neighbours_ang": [2.49, 2.49, 2.75], "each_atom's_nearest_in_the_slab_ang": ["C 1.98", "C 1.98", "Ta 4.28"], "heights_over_the_clean_slab's_highest_atom_but_H_ang": [1.77, 1.77, 3.84], "largest_move_of_a_slab_atom_but_H_ang": 0.19, "bader_charge_e": -1.15, "atoms'_Hirshfeld_moments_muB": [0.0, 0.0, 0.0], "moment_of_the_cell_muB": 0.0, "work_function_eV": 4.25, "binding_within_the_cluster_lifted_off_and_frozen_eV": 7.02, "binding_of_that_frozen_cluster_to_the_slab_eV": 9.08, "distance_to_its_periodic_image_ang": 9.2, "atoms_from_its_middle_ang": ["Pt -0.76 -1.14 -0.69", "Pt 0.76 1.14 -0.69", "Pt 0.00 0.00 1.38"], "nearest_slab_atoms_ang": ["C 0.90 1.34 -2.65", "C -0.90 -1.34 -2.65", "Ta 1.39 -0.93 -2.55", "Ta -1.40 0.93 -2.55", "Ta 3.09 1.77 -2.59", "Ta 0.45 3.54 -2.59", "Ta -3.10 -1.77 -2.59", "Ta -0.45 -3.54 -2.59"]}}, "lone_adatom": {"binding_against_the_free_atom_eV": {"r²SCAN+rVV10": 5.07, "RPBE": 4.15, "PBEsol": 5.4}, "in_r²SCAN+rVV10": {"each_atom's_nearest_in_the_slab_ang": ["C 1.98"], "heights_over_the_clean_slab's_highest_atom_but_H_ang": [1.79], "largest_move_of_a_slab_atom_but_H_ang": 0.13, "bader_charge_e": -0.59, "atoms'_Hirshfeld_moments_muB": [0.0], "moment_of_the_cell_muB": 0.0, "work_function_eV": 3.77}}, "free_atom's_unpaired_electrons": {"r²SCAN+rVV10": 2.0, "RPBE": 2.0, "PBEsol": 2.0}, "bulk_metal_cohesive_energy_eV": {"r²SCAN+rVV10": 6.11, "RPBE": 4.83, "PBEsol": 6.41}, "clean_slab_in_r²SCAN+rVV10": {"work_function_eV": 3.57}, "other_runs": "Those of the lone adatom, the clean slab and the other references are in this pair's record of two atoms, and each smaller cluster's in its own.", "notes_on_the_results": {"doubts": ["The program questioned the state or energy of the free atom in PBEsol (fractionally_occupied_shell)."]}, "run_times": ["relaxations with a learned potential, and not DFT, 4 runs (107 atoms): 1 to 10 s each on one shared H100.", "search for a cluster's structures on the learned potential PET-MAD-S v1.6.0 (107 atoms): 284 s on 8 vCPUs (Intel Xeon).", "search for a cluster's structures on the learned potential PET-OMat-S v1.0.0 (107 atoms): 381 s on 8 vCPUs (Intel Xeon).", "r²SCAN+rVV10 points of a first look at a cluster, in the DFT code, 9 runs (107 atoms): 179 to 454 s each on 8 vCPUs (AMD EPYC, AMD EPYC 9755, Intel Xeon).", "r²SCAN+rVV10 points of a first look at a cluster (first steps chosen on PET-OMat-S v1.0.0, corrected to them), in the DFT code, 4 runs (107 atoms): 253 to 557 s each on 8 vCPUs (AMD EPYC 9755, Intel Xeon).", "r²SCAN+rVV10 points of a first look at a cluster (first steps chosen on PET-MAD-S v1.6.0, corrected to them), in the DFT code, 3 runs (107 atoms): 205 to 583 s each on 8 vCPUs (Intel Xeon).", "r²SCAN+rVV10 points that relax a cluster, with the search for lower states (first steps chosen on PET-OMat-S v1.0.0, corrected to them), in the DFT code (107 atoms): 1,067 s on 32 vCPUs (AMD EPYC).", "r²SCAN+rVV10 points that relax a cluster, with the search for lower states (first steps chosen on PET-MAD-S v1.6.0, corrected to them), in the DFT code (107 atoms): 1,138 s on 32 vCPUs (AMD EPYC).", "RPBE points that relax a cluster, with the search for lower states (first steps chosen on PET-OMat-S v1.0.0, corrected to them), in the DFT code (107 atoms): 498 s on 32 vCPUs (AMD EPYC 9755).", "PBEsol points that relax a cluster, with the search for lower states (first steps chosen on PET-OMat-S v1.0.0, corrected to them), in the DFT code (107 atoms): 271 s on 32 vCPUs (AMD EPYC).", "r²SCAN+rVV10 single points of a cluster lifted off its slab, with the search for lower states, in the DFT code, 2 runs (3 atoms): 218 to 507 s each on 8 vCPUs (AMD EPYC 9755).", "RPBE points that relax a cluster, with the search for lower states (first steps chosen on PET-MAD-S v1.6.0, corrected to them), in the DFT code (107 atoms): 570 s on 32 vCPUs (AMD EPYC).", "PBEsol points that relax a cluster, with the search for lower states (first steps chosen on PET-MAD-S v1.6.0, corrected to them), in the DFT code (107 atoms): 398 s on 32 vCPUs (Intel Xeon)."]}